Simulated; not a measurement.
{"material": "Fm-3m BaO(100) on P4/nmm BaHCl(001)", "family": "junctions of semiconductors and insulators", "design": {"substrate": "BaHCl", "film": "BaO", "fit": 1}, "method": "One abrupt interface between two stoichiometric slabs in vacuum, at 0 K, with the film strained to the substrate. Indices are on the axes of each space group's standard setting. Each crystal was relaxed beforehand in r²SCAN+rVV10 in VASP. The learned potential PET-MAD ranked its faces and endings, and with D3 chose the arrangement, and but for magnetic metals and some other magnets set the film's thinning and inner displacements and each slab's far face, which DFT holds as they are. r²SCAN+rVV10 in our DFT code (PAW, 480 eV, dipole correction) relaxed up to 6 Å on each side of the interface, and the same atoms of each slab alone, for up to three pairs of endings. The values are those of the pair with the highest work of separation less the cost of its two cuts, which is the potential's less what the bare slabs gain in DFT. Band edges are those of the unstrained bulk crystals in HSE06, plus any spin–orbit shift from r²SCAN in VASP, lined up by the atoms' potentials in each slab's middle, and followed to the interface along any field there.", "check_against_measurements": {"summary": "The valence offsets were compared with published measurements on 103 pairs, whatever face was measured, and the conduction offsets on 40, many of them derived from measured gaps. They were 0.91 and 0.93 eV off (root mean square). Half of the valence offsets were within 0.38 eV, but 19 missed by over 1 eV, and the worst by 3.9 eV. Sorted afterwards, those with a face that is said to be made neutral by a partly filled plane, or with a warning of a field, did no better than predicting no change, and those with a gap of over 6 eV were about 1.2 eV off. The work and the dipole are unchecked. About a fifth of the library was added after this comparison: most of its magnets, ordered alloys and semimetals, every crystal of over 24 atoms, and those with Pr, Nd or a noble gas.", "properties": {"valence offset": {"bar": "missed, with a mean error in a change of 0.92 eV, against a bar of 0.35 and 1.76 for predicting no change", "least_change_taken_as_resolved": "0.95 eV"}, "conduction offset": {"bar": "missed, with a mean error in a change of 0.70 eV, against a bar of 0.35 and 1.42 for predicting no change", "least_change_taken_as_resolved": "0.95 eV"}}}, "known_limit": "Our DFT code often warns that a k-mesh, which is shifted off Γ, lacks the crystal's symmetry. For 107 bulk crystals with that warning, the HSE06 gaps were within 0.1 eV of VASP's. Its effect on the slabs is untested.", "warnings": ["Nothing tests how far the two crystals would react in time, or whether this interface could be grown. Other faces, endings or oxygen contents can give very different values."], "substrate": {"formula": "BaHCl", "space_group": "P4/nmm", "lattice_lengths_A": [4.369, 4.369, 7.188], "face": "(001)", "cells_in_the_ending": 1, "outer_planes_before_relaxing": "Cl, Ba at 1.0 Å, H₂ at 2.5 Å", "on_the_relaxed_bare_face": "each element's outermost atom lies at a depth of 0.0 Å for Cl, 1.0 Å for Ba and 2.5 Å for H", "hse06_gap_eV": 4.43, "r2scan_rvv10_gap_without_spin_orbit_coupling_eV": 3.65, "spin_orbit_coupling_included": true, "bare_ionisation_energy_eV": 6.39, "bare_electron_affinity_eV": 1.96}, "film": {"formula": "BaO", "space_group": "Fm-3m", "lattice_lengths_A": [5.516, 5.516, 5.516], "face": "(100)", "cells_in_the_ending": 1, "outer_planes_before_relaxing": "BaO, BaO at 2.8 Å", "on_the_relaxed_bare_face": "each element's outermost atom lies at a depth of 0.0 Å for Ba and 0.1 Å for O", "note": "The lattice lengths are the unstrained crystal's, and the bare levels the strained film's.", "hse06_gap_eV": 3.23, "r2scan_rvv10_gap_without_spin_orbit_coupling_eV": 2.27, "spin_orbit_coupling_included": true, "bare_ionisation_energy_eV": 4.08, "bare_electron_affinity_eV": 0.86}, "fit": "5 cells of BaO(100) on 4 of BaHCl(001), with [031] along [100], in 76.4 Å² and 142 atoms; the film is strained by +0.2% and +0.2% in the plane and +0.1% along its normal", "values": {"valence_offset_eV": 2.21, "conduction_offset_eV": 1.0, "work_of_separation_J_per_m2": 0.26, "shortest_distance_across_A": 3.25, "interface_dipole_eV": -0.1, "alignment": "staggered (type II), with the lower conduction edge in BaHCl and the higher valence edge in BaO"}, "standard_errors": {}, "definitions": {"valence_offset_eV": "The film's valence edge less the substrate's.", "conduction_offset_eV": "The film's conduction edge less the substrate's.", "work_of_separation_J_per_m2": "The energy to part the interface into two relaxed slabs, with the film still strained.", "shortest_distance_across_A": "The shortest distance between an atom of the substrate and one of the film.", "interface_dipole_eV": "How far joining raises the film's levels against the substrate's, from where a common vacuum level puts them."}, "search": ["the learned potential PET-MAD, with D3's dispersion, relaxed 32 placings, and has a work of separation of 0.31 J/m² for this one", "BaHCl ends, before relaxing and in one cell of its face, in Cl, Ba at 1.0 Å, H₂ at 2.5 Å", "BaO ends, before relaxing and in one cell of its face, in BaO, BaO at 2.8 Å"], "other_endings": [], "bonding": "shortest distance across 3.25 Å (Ba–Cl, the film's atom first); contacts within 1.17 times their covalent radii and 0.7 Å of both atoms' shortest: Ba–Cl 3.9 per nm² at 3.25–3.62 Å, Ba–Ba 2.6 per nm² at 4.36–4.39 Å", "structure": {"cell_A": [[8.738, 0.0, 0.0], [0.0, 8.738, 0.0], [0.0, 0.0, 53.76]], "symbols": "Cl Ba H H Ba Cl Cl Ba H H Ba Cl Cl Ba H H Ba Cl Cl Ba H H Ba Cl Cl Ba H H Ba Cl Cl Ba H H Ba Cl Cl Ba H H Ba Cl Cl Ba H H Ba Cl Cl Ba H H Ba Cl Cl Ba H H Ba Cl Cl Ba H H Ba Cl Cl Ba H H Ba Cl Ba O Ba O Ba O Ba O Ba O Ba O Ba O Ba O Ba O Ba O Ba O Ba O Ba O Ba O Ba O Ba O Ba O Ba O Ba O Ba O Ba O Ba O Ba O Ba O Ba O Ba O Ba O Ba O Ba O Ba O Ba O Ba O Ba O Ba O Ba O", "substrate_atoms": 72, "positions_from_the_learned_potential_A": [[2.19, 0.0, 7.34], [0.0, 2.18, 8.38], [8.74, 8.73, 9.87], [2.18, 2.18, 9.87], [2.18, 0.0, 11.36], [0.0, 2.18, 12.35], [2.18, 0.0, 14.56], [0.0, 2.18, 15.55], [0.0, 0.0, 17.05], [2.18, 2.18, 17.05], [2.18, 0.0, 18.55], [0.0, 2.18, 19.54], [2.18, 0.0, 21.74], [8.74, 2.18, 22.71], [8.73, 8.73, 24.23], [2.19, 2.17, 24.22], [2.17, 8.71, 25.7], [8.72, 2.19, 26.7], [2.19, 4.37, 7.34], [0.0, 6.55, 8.38], [8.74, 4.37, 9.87], [2.18, 6.55, 9.87], [2.18, 4.37, 11.36], [0.0, 6.55, 12.35], [2.18, 4.37, 14.56], [0.0, 6.55, 15.55], [0.0, 4.37, 17.05], [2.18, 6.55, 17.05], [2.18, 4.37, 18.55], [0.0, 6.55, 19.54], [2.18, 4.37, 21.74], [0.0, 6.56, 22.7], [0.01, 4.37, 24.21], [2.18, 6.55, 24.21], [2.21, 4.35, 25.68], [0.01, 6.55, 26.73], [6.55, 0.0, 7.34], [4.37, 2.18, 8.38], [4.37, 8.73, 9.87], [6.55, 2.18, 9.87], [6.55, 0.0, 11.36], [4.37, 2.18, 12.35], [6.55, 0.0, 14.56], [4.37, 2.18, 15.55], [4.37, 0.0, 17.05], [6.55, 2.18, 17.05], [6.55, 0.0, 18.55], [4.37, 2.18, 19.54], [6.55, 0.0, 21.74], [4.37, 2.18, 22.7], [4.36, 0.0, 24.22], [6.54, 2.19, 24.22], [6.53, 0.02, 25.72], [4.36, 2.18, 26.72], [6.55, 4.37, 7.34], [4.37, 6.55, 8.38], [4.37, 4.37, 9.87], [6.55, 6.55, 9.87], [6.55, 4.37, 11.36], [4.37, 6.55, 12.35], [6.55, 4.37, 14.56], [4.37, 6.55, 15.55], [4.37, 4.37, 17.05], [6.55, 6.55, 17.05], [6.55, 4.37, 18.55], [4.37, 6.55, 19.54], [6.55, 4.37, 21.74], [4.37, 6.56, 22.71], [4.38, 4.36, 24.21], [6.56, 6.57, 24.22], [6.58, 4.4, 25.68], [4.37, 6.54, 26.6], [1.08, 4.79, 46.42], [7.19, 5.65, 46.28], [7.19, 5.67, 43.69], [1.06, 4.79, 43.75], [1.08, 4.79, 40.92], [7.19, 5.66, 40.92], [7.19, 5.66, 38.16], [1.08, 4.79, 38.16], [1.08, 4.79, 35.39], [7.19, 5.66, 35.39], [7.17, 5.65, 32.6], [1.05, 4.82, 32.56], [8.11, 8.27, 29.88], [7.12, 5.55, 30.0], [2.82, 1.29, 46.42], [0.2, 2.16, 46.28], [0.2, 2.17, 43.69], [2.81, 1.3, 43.75], [2.82, 1.3, 40.92], [0.2, 2.17, 40.92], [0.2, 2.17, 38.16], [2.82, 1.3, 38.16], [2.82, 1.3, 35.39], [0.2, 2.17, 35.39], [0.2, 2.16, 32.65], [2.84, 1.31, 32.57], [1.03, 4.79, 29.91], [0.22, 2.16, 30.12], [6.32, 3.04, 46.42], [3.69, 3.9, 46.28], [3.7, 3.92, 43.69], [6.31, 3.04, 43.75], [6.32, 3.04, 40.92], [3.7, 3.92, 40.92], [3.7, 3.92, 38.16], [6.32, 3.04, 38.16], [6.32, 3.04, 35.39], [3.7, 3.92, 35.39], [3.69, 3.92, 32.61], [6.29, 3.02, 32.56], [4.56, 6.52, 29.87], [3.59, 3.95, 30.01], [8.07, 8.28, 46.42], [5.44, 0.41, 46.28], [5.45, 0.42, 43.69], [8.06, 8.29, 43.75], [8.07, 8.29, 40.92], [5.45, 0.42, 40.92], [5.45, 0.42, 38.16], [8.07, 8.29, 38.16], [8.07, 8.29, 35.39], [5.45, 0.42, 35.39], [5.45, 0.4, 32.6], [8.07, 8.26, 32.57], [6.33, 2.98, 29.89], [5.55, 0.38, 29.97], [4.57, 6.53, 46.42], [1.95, 7.4, 46.28], [1.95, 7.41, 43.69], [4.56, 6.54, 43.75], [4.57, 6.54, 40.92], [1.95, 7.41, 40.92], [1.95, 7.41, 38.16], [4.57, 6.54, 38.16], [4.57, 6.54, 35.39], [1.95, 7.41, 35.39], [1.96, 7.42, 32.61], [4.56, 6.54, 32.62], [2.81, 1.34, 29.89], [1.96, 7.49, 29.99]], "relaxed_positions_A": [[2.19, 0.0, 7.34], [0.0, 2.18, 8.38], [8.74, 8.73, 9.87], [2.18, 2.18, 9.87], [2.18, 0.0, 11.36], [0.0, 2.18, 12.35], [2.18, 0.0, 14.56], [0.0, 2.18, 15.55], [0.0, 0.0, 17.05], [2.18, 2.18, 17.05], [2.18, 0.0, 18.55], [0.0, 2.18, 19.54], [2.18, 0.0, 21.74], [8.74, 2.18, 22.75], [8.73, 8.73, 24.24], [2.19, 2.17, 24.23], [2.17, 8.71, 25.72], [8.72, 2.19, 26.69], [2.19, 4.37, 7.34], [0.0, 6.55, 8.38], [8.74, 4.37, 9.87], [2.18, 6.55, 9.87], [2.18, 4.37, 11.36], [0.0, 6.55, 12.35], [2.18, 4.37, 14.56], [0.0, 6.55, 15.55], [0.0, 4.37, 17.05], [2.18, 6.55, 17.05], [2.18, 4.37, 18.55], [0.0, 6.55, 19.54], [2.18, 4.37, 21.74], [-0.0, 6.56, 22.73], [0.01, 4.38, 24.23], [2.18, 6.55, 24.22], [2.21, 4.35, 25.7], [0.01, 6.56, 26.74], [6.55, 0.0, 7.34], [4.37, 2.18, 8.38], [4.37, 8.73, 9.87], [6.55, 2.18, 9.87], [6.55, 0.0, 11.36], [4.37, 2.18, 12.35], [6.55, 0.0, 14.56], [4.37, 2.18, 15.55], [4.37, 0.0, 17.05], [6.55, 2.18, 17.05], [6.55, 0.0, 18.55], [4.37, 2.18, 19.54], [6.55, 0.0, 21.74], [4.37, 2.18, 22.73], [4.36, 0.01, 24.23], [6.54, 2.19, 24.24], [6.53, 0.02, 25.74], [4.36, 2.18, 26.74], [6.55, 4.37, 7.34], [4.37, 6.55, 8.38], [4.37, 4.37, 9.87], [6.55, 6.55, 9.87], [6.55, 4.37, 11.36], [4.37, 6.55, 12.35], [6.55, 4.37, 14.56], [4.37, 6.55, 15.55], [4.37, 4.37, 17.05], [6.55, 6.55, 17.05], [6.55, 4.37, 18.55], [4.37, 6.55, 19.54], [6.55, 4.37, 21.74], [4.37, 6.56, 22.74], [4.38, 4.36, 24.22], [6.56, 6.57, 24.23], [6.57, 4.4, 25.71], [4.37, 6.54, 26.6], [1.07, 4.78, 46.39], [7.18, 5.65, 46.25], [7.19, 5.66, 43.66], [1.06, 4.79, 43.72], [1.07, 4.79, 40.89], [7.19, 5.66, 40.89], [7.19, 5.66, 38.12], [1.07, 4.79, 38.12], [1.07, 4.79, 35.36], [7.19, 5.66, 35.36], [7.17, 5.66, 32.58], [1.05, 4.81, 32.51], [8.1, 8.28, 29.86], [7.13, 5.57, 29.99], [2.82, 1.29, 46.39], [0.19, 2.15, 46.25], [0.2, 2.17, 43.66], [2.81, 1.29, 43.72], [2.82, 1.29, 40.89], [0.2, 2.16, 40.89], [0.2, 2.16, 38.12], [2.82, 1.29, 38.12], [2.82, 1.29, 35.36], [0.2, 2.16, 35.36], [0.2, 2.16, 32.61], [2.84, 1.3, 32.52], [1.02, 4.79, 29.87], [0.21, 2.16, 30.09], [6.31, 3.03, 46.39], [3.69, 3.9, 46.25], [3.69, 3.91, 43.66], [6.3, 3.04, 43.72], [6.31, 3.04, 40.89], [3.69, 3.91, 40.89], [3.69, 3.91, 38.12], [6.31, 3.04, 38.12], [6.31, 3.04, 35.36], [3.69, 3.91, 35.36], [3.69, 3.92, 32.58], [6.29, 3.02, 32.5], [4.56, 6.53, 29.85], [3.6, 3.95, 30.0], [8.06, 8.28, 46.39], [5.43, 0.4, 46.25], [5.44, 0.42, 43.66], [8.05, 8.28, 43.72], [8.06, 8.28, 40.89], [5.44, 0.42, 40.89], [5.44, 0.42, 38.12], [8.06, 8.28, 38.12], [8.06, 8.28, 35.36], [5.44, 0.42, 35.36], [5.44, 0.4, 32.58], [8.07, 8.26, 32.51], [6.32, 2.99, 29.86], [5.53, 0.38, 29.96], [4.56, 6.53, 46.39], [1.94, 7.39, 46.25], [1.95, 7.41, 43.66], [4.55, 6.53, 43.72], [4.56, 6.53, 40.89], [1.94, 7.41, 40.89], [1.94, 7.41, 38.12], [4.56, 6.53, 38.12], [4.56, 6.53, 35.36], [1.94, 7.41, 35.36], [1.95, 7.41, 32.58], [4.56, 6.54, 32.58], [2.82, 1.34, 29.87], [1.97, 7.49, 29.98]], "largest_force_eV_per_A": 0.075}, "run_times": ["structure search with the learned potential PET-MAD and D3 (142 atoms): 93 s on 16 vCPUs (AMD EPYC).", "r²SCAN+rVV10 potentials and edges of a bulk crystal in our DFT code, 2 runs (2 to 6 atoms): 4 to 5 s each on 16 vCPUs (AMD EPYC).", "HSE06 band edges of a bulk crystal in our DFT code, 2 runs (2 to 6 atoms): 5 to 6 s each on 16 vCPUs (AMD EPYC).", "r²SCAN+rVV10 relaxation of a slab in our DFT code, 3 runs (70 to 142 atoms): 31 to 207 s each on 16 vCPUs (Intel Xeon).", "r²SCAN+rVV10 single point of a slab in our DFT code, 3 runs (70 to 142 atoms): 75 to 800 s each on 16 vCPUs (Intel Xeon)."]}